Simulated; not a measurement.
{"formula": "V2P5", "space_group": "Pnma", "property": "orbital make-up of the electronic states", "method": {"name": "r²SCAN, with Löwdin's projections of the states", "program": "our DFT code", "known_error": "In our tests on 61 crystals, our DFT code and VASP agreed within 0.05 eV on a centre and 1 point on a share nine times in ten, but another choice of orbitals often changes a share by 10 to 60% of itself, and typically moves a centre by 0.1 eV, or by 0.3 for an early metal's d and 0.7 for a metal's p."}, "notes": ["Our DFT code projects the states on free atoms' orbitals, made orthogonal by Löwdin's method, and our own script averages over energy, so counts and shares are approximate.", "A shell's centre is the mean energy of the middle 80% of its filled states, over all its element's atoms, and its marks are the means around their 10% and 90% points. Its count includes its share of the bonds, so a formally empty shell has one too.", "Energies are from the Fermi level, and states are counted down to −17 eV. A shell may have gaps between its marks, so its centre is a mean and needn't be a level. Weight in a distant band can pull a mark far out, and the centre too.", "Densities of states are of both spins, and are converged to about 5%, except beside narrow peaks and in dips. Those at the Fermi level are averaged over about 0.1 eV, so beside a steep edge they take in its tail.", "The rest of the states lies in shells that aren't named, such as most elements' outer s, or in no orbital, as between the atoms. Most metals' empty p shells aren't projected on, so their neighbours' counts and shares take in part of that weight."], "caution": "The crystal's structure or ground state is in some doubt; see the notes after the results.", "values": {"filled_shells": {"V 3d": {"electrons_per_atom": 4.1, "centre_eV": -2.63, "lower_mark_eV": -6.7, "upper_mark_eV": -0.8}, "P 3p": {"electrons_per_atom": 3.4, "centre_eV": -4.88, "lower_mark_eV": -10.3, "upper_mark_eV": -1.9}}, "states_at_the_fermi_level_per_eV_per_atom": 0.39, "mean_states_per_eV_per_atom_in_ranges_from_the_fermi_level": {"−1.5 to 0 eV": 0.28, "−0.3 to 0 eV": 0.3, "0 to 0.3 eV": 0.45, "0 to 1.5 eV": 0.6}, "shares_at_the_fermi_level_percent": {"V 3d": 69, "P 3p": 21, "the rest": 9}, "states_at_the_fermi_level_per_eV_per_atom_of_its_element": {"V 3d": 0.95, "P 3p": 0.12}}, "structure": {"cell": {"a": 15.947, "b": 3.221, "c": 7.604}, "sites": [["V", "4c", 0.0952, 0.25, 0.1638], ["V", "4c", 0.2727, 0.25, 0.1756], ["P", "4c", 0.0198, 0.25, 0.8839], ["P", "4c", 0.0419, 0.25, 0.4546], ["P", "4c", 0.1202, 0.25, 0.6848], ["P", "4c", 0.3111, 0.25, 0.8476], ["P", "4c", 0.3126, 0.25, 0.4991]], "relaxed_in": "r²SCAN", "starting_structure": "a guess, made by putting other elements into another crystal's structure, and relaxing or resizing it with learned potentials"}, "ground_state": {"method": "r²SCAN", "program": "our DFT code", "energy_above_hull_meV_per_atom": 63, "magnetic_order": "antiferromagnetic", "kind_of_order_is_decided_in_this_method": false}, "notes_on_the_results": {"notes": ["Within 1.5 eV of the Fermi level the density of states, per eV and atom and averaged over about 0.1 eV, is highest (0.90) at the upper end of that range. Within 1.5 eV of the Fermi level it is lowest (0.11) at −0.70 eV.", "The remaining notes are on the crystal's structure and ground state.", "The magnetic order is undecided, since the lowest states are too close to rank with confidence. DFT often gives a metal weak moments that the real one lacks, so this one's may not be real."]}, "run_times": {"this_property": ["Our DFT code, r²SCAN single point with density of states (28 atoms, 165 k-points, 900-point k-mesh for the density of states, spin-polarised): 6.2 min on 16 vCPUs (AMD EPYC)."]}}